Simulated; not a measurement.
{"reaction": "ZnCl2 + H2O2 → Zn(OOH)Cl + HCl", "what": "Protolysis in the gas: the OOH of H2O2 takes the place of Cl on Zn, and that leaves with its H.", "about": "One reaction of two uncharged molecules in the gas. The first is a precursor for atomic layer or chemical vapour deposition, a fragment of one or the product of its earlier exchanges, and the other a co-reactant, etchant, by-product or radical that it may meet. Such reactions run where doses overlap, and are only analogues of those on a surface. The reaction was listed by rule, so the same pair may react faster in another way, and its molecules may never have been made. Each is taken as a monomer, though some, such as BH3 and many of Al's, dimerise. Formulas show which atoms are joined, and no multiple bonds.", "method": {"program": "PySCF 2.15.1, in Gaussian basis sets with density fitting. Elements beyond Kr have scalar-relativistic core potentials, and lighter ones no relativity.", "search": "The learned potential OrbMol-v2 searched each molecule's shapes, conformers and spins. It sought the path from random guesses with the bonds half made, and by drawing the free molecules together, and followed each saddle down on both sides. Isomers of one complex are taken to interconvert freely.", "structures": "The lowest few forms of each molecule and the lowest path's saddles were relaxed in ωB97X-D3(BJ), in def2-TZVP with def2-SVP on C and H. So were that path's intermediates, and the reactants' complex and the deepest one where the potential binds them by over 34 kJ/mol, in one whole spin. That functional also gave the harmonic vibrations (by finite differences), the dipoles, the Mayer bond orders and the Hirshfeld charges, whose free atoms are spherical, spin-restricted Hartree–Fock ones.", "energies": "Single points on those structures in def2-TZVPD, with no counterpoise correction. ωB97M-V is the main method, and each molecule has the spin that is lowest in it. Open shells are unrestricted, and so is a singlet saddle, pair's complex or molecule with a partly filled d shell, where ωB97X-D3(BJ) finds that lower. Those states were tested for stability only in that functional, from which the others start. The d⁰ molecules of Cr, Ru and Os were tested too, unless a doubt says otherwise, but are taken as open shells only where all four functionals prefer that by 8 kJ/mol or more, since exact exchange favours it. Other singlet molecules are restricted and untested. r²SCAN has no exact exchange, and usually puts barriers too low. Spin–orbit coupling is left out, but for the levels of free O, OH and halogen atoms, which are from separate first-order PBE0 runs in our DFT code.", "CCSD(T)": "On restricted Hartree–Fock orbitals with a frozen core, in def2-TZVPP, plus MP2's change on going to def2-QZVPP. It isn't extrapolated to a complete basis. Transition metals' outer s and p shells, and the d shells of Ga to Br and In to I, are correlated in these valence bases with no counterpoise correction, which overbinds their saddles and complexes (by up to 26 kJ/mol, or 39%, in a few tests in MP2).", "thermal_terms": "Ideal gases at 1 bar, of rigid rotors with unscaled harmonic vibrations, each in one conformer. The entropy of modes under about 100 cm⁻¹ is damped by Grimme's formula. All the methods share these terms.", "rates": "Transition-state theory from the free reactants over each saddle, with Eckart's tunnelling. That is in series with their meeting, as hard spheres 5 Å across, and with the products' parting, by detailed balance with such a meeting (or for a single product, with its falling apart at kT/h). They're forward rates, in the limit of high pressure, with any complex in a steady state. An error of 10 kJ/mol changes one eightfold at 300 °C. The shared entropies' error can be tenfold too, and isn't in the spread."}, "known_errors": ["Against measurements on small molecules, ωB97M-V missed three of our five marks. Its reaction enthalpies are off by 7 kJ/mol on average (8%) in 27 cases with no transition metal, which passed, and by 20 (24%) in 14 with one, which missed. Its 16 rates of abstraction are off threefold on average, which passed. Its 12 other rates are off twentyfold, and their changes between like cases by 106%, which missed. The worst are its only two of transition metals: Ti(NMe2)4 with NH3 is ten million times too slow, for no known reason, and Fe(CO)4 with H2, which changes spin, 20,000 times too fast. Its 20 activation energies are off by 7 kJ/mol (42%), which missed. In that order CCSD(T), which lacks that Ti case, is off by 6%, 16%, elevenfold, eightfold and 21%. Four more cases have no calculated rate. Nearly all the rates are of silanes and germanes, and none is of Mo, W, Ru, Rh or Ir, nor of an exchange between centres, a silylation, an addition to an oxo or a transfer of O.", "In 47 random cases with a rate, most of them small, a separate search from other random starts gave one over ten times higher in 1 (2%), by 300,000 times, and over ten times lower in 2.", "DFT refines only the potential's lowest saddle for a stage, unless that fails. "], "molecules": {"ZnCl2": {"spin": "singlet", "reacting_bonds": ["Zn–Cl 2.08 Å, order 1.10"], "charges_e": ["Zn +0.56"], "dipole_D": 0.03, "symmetry_number": 2}, "H2O2": {"spin": "singlet", "reacting_bonds": ["H–O 0.97 Å, order 0.98"], "dipole_D": 1.85, "symmetry_number": 2}, "Zn(OOH)Cl": {"spin": "singlet", "reacting_bonds": ["Zn–O 1.80 Å, order 0.89; summed over that group's 2 donor atoms, 0.96"], "charges_e": ["Zn +0.61"], "dipole_D": 1.51, "symmetry_number": 1}, "HCl": {"spin": "singlet", "reacting_bonds": ["H–Cl 1.28 Å, order 0.99"], "dipole_D": 1.26, "symmetry_number": 1}}, "reaction_enthalpy_at_298_K_kJ_mol": {"ωB97M-V": 89.8, "PW6B95-D3(BJ)": 91.4, "PBE0-D3(BJ)": 93.7, "r²SCAN-D4": 83.6, "CCSD(T)": 85.7, "range": "10.1 kJ/mol, 11% of their mean size", "signs": "agree"}, "of_which_zero_point_kJ_mol": -11.8, "reaction_entropy_at_298_K_J_mol_K": 12.0, "ωB97M-V_reaction_free_energy_at_1_bar_kJ_mol": {"100 °C": 85.3, "200 °C": 84.0, "300 °C": 82.6, "400 °C": 81.1}, "paths": [{"whole_spin": "singlet", "tries": 72, "path": "The lowest found. A lower one may exist.", "stages": [{"no_barrier": "On the potential the free products can fall together into the reactants' complex with no barrier. ωB97X-D3(BJ) single points at 20 places on that approach, from +0 to -168 kJ/mol over those molecules in their lowest spins, show none over 4 kJ/mol, though one between two of them wouldn't show, and that functional and basis tend to bind more than ωB97M-V does."}], "lowest_complexes_found": [{"what": "the reactants' complex", "enthalpy_over_the_free_reactants_at_298_K_kJ_mol": {"ωB97M-V": -57.0, "PW6B95-D3(BJ)": -52.6, "PBE0-D3(BJ)": -56.3, "r²SCAN-D4": -62.6, "range": "10.0 kJ/mol, 18% of their mean size", "signs": "agree"}, "entropy_at_298_K_J_mol_K": -124.6, "parting": ["Zn–Cl 2.14 Å, order 0.96", "H–O 0.98 Å, order 0.93"], "forming": ["Zn–O 2.17 Å, order 0.26; summed over that group's 2 donor atoms, 0.28", "H–Cl 2.28 Å, order 0.09"], "charge_on_the_first_reactants_atoms_e": -0.1}]}], "rates": {"no_saddle": "The methods enter only by the reaction's free energy, so their agreement says nothing of the rate's error.", "°C": [100, 200, 300, 400], "log10_rate_constant_cm3_per_molecule_and_s": {"ωB97M-V": [-21.3, -18.6, -16.8, -15.6], "PW6B95-D3(BJ)": [-21.5, -18.8, -17.0, -15.7], "PBE0-D3(BJ)": [-21.9, -19.0, -17.2, -15.9], "r²SCAN-D4": [-20.5, -17.9, -16.3, -15.1], "CCSD(T)": [-20.8, -18.2, -16.4, -15.2], "range": [1.4, 1.1, 0.9, 0.8]}, "ωB97M-V_log10_chance_per_collision": [-12.0, -9.3, -7.5, -6.3], "ωB97M-V_limited_at_300_°C_by": "the products' parting, so this is only a ceiling, and the need to line up can make the real rate far lower"}, "run_times": ["search over shapes, conformers and spins, with the learned potential OrbMol-v2, 4 runs (2 to 5 atoms): 10 to 15 s each on 4 vCPUs (AMD EPYC, Intel Xeon).", "ωB97X-D3(BJ) relaxations and vibrations, and single points in four functionals, in PySCF, 3 runs (2 to 4 atoms): 8 to 63 s each on 4 vCPUs (AMD EPYC, Intel Xeon).", "ωB97X-D3(BJ) relaxations and vibrations, and single points in four functionals, in PySCF (5 atoms): 115 s on 8 vCPUs (AMD EPYC).", "search for a reaction's path, with the learned potential OrbMol-v2 (7 atoms): 180 s on 16 vCPUs (AMD EPYC).", "ωB97X-D3(BJ) single points along a path, in PySCF (7 atoms): 131 s on 8 vCPUs (Intel Xeon).", "ωB97X-D3(BJ) relaxation of a complex, its vibrations, and single points in four functionals, in PySCF (7 atoms): 209 s on 8 vCPUs (Intel Xeon).", "CCSD(T) in a triple-zeta basis, and MP2 in that and a quadruple-zeta one, in PySCF, 3 runs (2 to 4 atoms): 4 to 117 s each on 4 vCPUs (AMD EPYC, Intel Xeon).", "CCSD(T) in a triple-zeta basis, and MP2 in that and a quadruple-zeta one, in PySCF (5 atoms): 180 s on 8 vCPUs (Intel Xeon)."]}